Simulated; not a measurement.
{"formula": "CmZnSbO", "space_group": "P4/nmm", "property": "magnetic ground state among collinear orders", "method": {"name": "r²SCAN", "program": "dft", "known_error": "On compounds of Ce, Yb and the actinides in our tests, it told rightly whether a magnet has a net moment or is an antiferromagnet in 29 of 41, and gave moments to 30 of 43 that have no magnetic order."}, "notes": ["The moments are spins alone, and a site's is that within a sphere whose radius is about 0.4 of its atom's shortest bond.", "The values with spin–orbit coupling rest on a further run, with no atom moved and the spins started along c. All the others leave it out.", "Nearly all the compounds of Cm from which the hull is built are copies of like elements' compounds, so a missing competing phase is likelier than usual.", "The fillings of the 5f orbitals in these states weren't compared, so some of the difference between them may not be a coupling of the spins.", "The ground state's two gaps alone don't show whether spin–orbit coupling has inverted the bands.", "With spin–orbit coupling a gap in r²SCAN is usually too narrow, unless the bands are inverted, so it needn't be nearer the real one than the gap without."], "caution": "Some of these results are doubtful; see the notes after them.", "structure": {"origin_choice": 2, "cell": {"a": 4.129, "c": 9.503}, "sites": [["Cm", "2c", 0.25, 0.25, 0.3824], ["Zn", "2a", 0.75, 0.25, 0], ["Sb", "2c", 0.25, 0.25, 0.8161], ["O", "2b", 0.75, 0.25, 0.5]], "relaxed_in": "r²SCAN", "starting_structure": "a guess, made by putting other elements into another crystal's structure, with its cell estimated from like compounds, by learned potentials and a fit to DFT's volumes"}, "values": {"magnetic_order": "antiferromagnetic", "kind_of_order_is_decided_in_this_method": true, "net_moment_μB_per_formula_unit": 0.0, "site_moments_μB": {"Cm": [6.37, -6.37]}, "with_spin_orbit": {"sizes_of_spin_moments_μB": {"Cm": 6.2}}, "without_it_on_the_same_k_points": {"sizes_of_spin_moments_μB": {"Cm": 6.37}}, "list_of_orders": [{"order": "spins opposed in all of the Cm–Cm pairs at 3.69 Å, none at 4.13 Å and none at 7.83 Å", "energy_meV_per_magnetic_atom": -26}, {"order": "the ground state's order (spins opposed in all of the Cm–Cm pairs at 3.69 Å, none at 4.13 Å and all at 7.83 Å)", "energy_meV_per_magnetic_atom": -26}, {"order": "spins opposed in half of the Cm–Cm pairs at 3.69 Å, all at 4.13 Å and half at 7.83 Å", "energy_meV_per_magnetic_atom": -22}, {"order": "spins opposed in half of the Cm–Cm pairs at 3.69 Å, half at 4.13 Å and half at 7.83 Å", "energy_meV_per_magnetic_atom": -17.5}, {"order": "parallel spins", "energy_meV_per_magnetic_atom": 0}]}, "ground_state": {"method": "r²SCAN", "program": "dft", "energy_above_hull_meV_per_atom": 0}, "notes_on_the_results": {"notes": ["By their coarse meshes of k-points, the list's energies can be several meV off.", "Spins are opposed in all of the Cm–Cm pairs at 3.68 Å and in none at 4.13 Å. The spins form alternating (001) layers, 2.2 to 7.3 Å apart.", "This is the lowest state found from seven collinear starts. The list's distances and energies, per Cm, are from rougher runs with fewer k-points, on the structure relaxed from parallel spins. With the two compared states relaxed and with the full k-points, this state lies 26 meV per Cm below parallel spins. The order that is lowest in the list has no final run to set against this one, so the pattern of the opposed spins is in doubt. The list leaves out further states, from −11.1 up.", "In r²SCAN, a gap as narrow as this crystal's is often half the real one, or less."]}}